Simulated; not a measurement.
{"subject": "Diffusion of S in place of Si, with one Si vacancy, along the Σ5 (210)[001] symmetric tilt boundary of NiSi2 (fluorite)", "series": ["Vacancies, alone or with a guest, diffusing along the Σ5 (210)[001] symmetric tilt boundary of NiSi2 (fluorite), in which the moving element changes", "Diffusion of S in place of Si, with one Si vacancy, along grain boundaries of NiSi2 (fluorite), in which the boundary changes"], "method": "Plane-wave PAW r²SCAN, at a cutoff of 480 eV, with no spin–orbit coupling, zero-point energy, tunnelling or entropy. The periodic cell has 252 sites and one defect, 10.8 Å from its images. Its size is fixed, as are the atoms at its second boundary, 12.9 Å away. The perfect crystal's cell has 96 sites, and meshes that are about as dense. A learned potential proposed the defect's forms and the hops between them, some of several atoms at once, within about 4.5 Å of the boundary. An optimiser of ours then relaxed on r²SCAN's forces the forms that might be lowest, and the forms and saddles of the lowest routes, aiming at 0.03 eV/Å, on 3 k-points and with a Gaussian smearing of 0.25 eV. Those runs had no spin. It passed by those of the host's hops that the potential, corrected by the case's DFT results, put about 0.3 eV or more under their route's top. Hops in which atoms pass from site to site in a ring round the cell, or that take an antisite about half its width from the rest of the defect, were left out. Each relaxed hop was traced from end to end, in steps that move no atom by more than about 1 Å, so a short one may have no points but its ends and its top. No frequencies were calculated. Each energy is a single point on 19 k-points, with a search for lower electronic states, extrapolated from a smearing of 0.15 eV. There the program solves a few k-points and interpolates to the rest, and the search's trials take a coarser mesh. The other methods are such single points on r²SCAN's deciding structures, on 19 k-points, scaled to their own volume of NiSi2: PBEsol (360 eV, lengths × 1.0007) and RPBE (360 eV, lengths × 1.0174). Lengths, charges and moments are r²SCAN's. A route is a chain of hops that carries S on without end, at least partly along the named direction, and its migration barrier is its highest point over that defect's lowest form. A guest and its vacancy or extra atom travel together, within about half the cell's width, so routes on which they part are left out. Of the host's atoms only Si was sent from site to site, so forms and routes with antisites weren't sought, though any that turned up count. They could raise or lower the barrier. Each migration barrier counts from the lowest state in its own cell, so where the boundary binds the mover it can have a higher one than the crystal and still carry more.", "known_errors": "In random cases without a gap, a second search, twice as hard and on another potential, changed the easiest direction's value by 0.03 eV on average (2% of the mean value), and by over 0.1 eV in 4 of 32, and the other direction's by 0.02 eV on average (1% of the mean value), and by over 0.1 eV in 3 of 32. In tests, mostly of metals' grain boundaries, a new search in a cell of about twice the area changed the easiest direction's value by 0.15 eV on average (8% of the mean value), and by over 0.1 eV in 7 of 12, and the other direction's by 0.13 eV on average (6% of the mean value), and by over 0.1 eV in 3 of 11. One ordered boundary or interface at 0 K isn't a real one, which is more disordered and has many routes. ", "lab_check": "Too few measurements could be compared to pass or fail our migration barriers in conducting compounds. The mean error of r²SCAN was 1.56 eV for 3 loosely measured activation energies of guests in films of TiN (205% of their size, with all of ours too high). Such measurements disagree widely, and a film may have open gaps between its grains.", "clean_boundary": {"method": "r²SCAN", "crystal": "fluorite", "sigma": 5, "disorientation_deg": 36.87, "energy_J_m2": 0.953, "excess_volume_A": 0.22, "roomiest_hole_radius_A": 2.45, "roomiest_hole_radius_in_the_bulk_A": 2.33, "repeat_in_coincidence_cells": 2, "found_by": "A search of 6,243 trials on interatomic potentials, ranked by the learned PET-MAD, varied the grains' slide, the boundary's number of atoms and its repeat, at the crystal's composition. r²SCAN relaxed the lowest candidates, and this is the lowest of those that ended soundly, or the simplest that ties with it. Another form lies within 3% of its energy.", "parted_faces": "That work of separation is to the faces that its cut leaves. "}, "in_the_perfect_crystal": [{"defect": "S in place of Si, with one Si vacancy", "searched": {"PET-MAD": {"starts": 109, "forms": 13, "paths": 83}, "r²SCAN": {"forms": 2, "paths": 2, "further_tops_looked_at": 6}}, "forms": [{"form": "A", "S": {"neighbours_A": {"Ni": [2.29, 2.29, 2.46, 2.47]}, "next_atom_beyond_those_A": 2.76, "Voronoi_volume_A3": 16.4, "from_the_nearest_Si_site_A": 0.22, "Bader_charge_e": -0.58}, "emptiest_Si_site_before_it_was_emptied": {"neighbours_A": {"Ni": [2.33, 2.33, 2.33, 2.33], "Si": [2.69, 2.69, 2.69, 2.69, 2.69, 2.69]}, "next_atom_beyond_those_A": 3.81, "Voronoi_volume_A3": 14.0}, "nearest_atom_to_that_site_now_A": 2.41, "S_to_that_A": 2.47, "over_the_lowest_form_eV": {"r²SCAN": 0.0}}, {"form": "B", "S": {"neighbours_A": {"Ni": [2.29, 2.37, 2.37, 2.37], "Si": [2.76, 2.76, 2.77, 2.78, 2.78, 2.78]}, "next_atom_beyond_those_A": 3.78, "Voronoi_volume_A3": 14.9, "from_the_nearest_Si_site_A": 0.03, "Bader_charge_e": -0.57}, "emptiest_Si_site_before_it_was_emptied": {"neighbours_A": {"Ni": [2.33, 2.33, 2.33, 2.33], "Si": [2.69, 2.69, 2.69, 2.69, 2.69, 2.69]}, "next_atom_beyond_those_A": 3.81, "Voronoi_volume_A3": 14.0}, "nearest_atom_to_that_site_now_A": 2.43, "S_to_that_A": 3.79, "over_the_lowest_form_eV": {"r²SCAN": 0.52}}], "main_hops": [{"hop": 1, "between_forms": ["A", "A"], "atoms_that_move_A": [["S", 2.25]], "S_at_the_top": {"neighbours_A": {"Ni": [2.17, 2.18]}, "next_atom_beyond_those_A": 2.6, "Voronoi_volume_A3": 16.7, "Bader_charge_e": -0.73}, "top_over_its_two_ends_eV": {"r²SCAN": [0.58, 0.58]}, "top_over_the_lowest_form_eV": {"r²SCAN": 0.58}}, {"hop": 2, "between_forms": ["B", "A"], "atoms_that_move_A": [["Si", 2.51]], "Si_at_the_top": {"neighbours_A": {"Ni": [2.14, 2.15]}, "next_atom_beyond_those_A": 2.72, "Voronoi_volume_A3": 17.3, "Bader_charge_e": 0.62}, "top_over_its_two_ends_eV": {"r²SCAN": [1.04, 1.56]}, "top_over_the_lowest_form_eV": {"r²SCAN": 1.56}}], "lowest_route_in_any_direction": {"hops_in_a_repeat": 10, "repeat_A": 5.38, "highest_hop": 2, "migration_barrier_eV": {"r²SCAN": 1.56, "PBEsol": 1.4, "RPBE": 1.36}}}], "at_the_boundary": [{"defect": "S in place of Si, with one Si vacancy", "searched": {"PET-MAD": {"starts": 686, "forms": 420, "paths": 332}, "r²SCAN": {"forms": 32, "paths": 24, "further_tops_looked_at": 11}}, "forms": [{"form": "A", "S": {"height_A": 1.0, "neighbours_A": {"Si": [2.22, 2.36], "Ni": [2.25, 2.35]}, "next_atom_beyond_those_A": 3.02, "Voronoi_volume_A3": 17.3, "from_the_nearest_Si_site_A": 1.16, "Bader_charge_e": -1.08}, "emptiest_Si_site_before_it_was_emptied": {"height_A": 2.36, "neighbours_A": {"Ni": [2.32, 2.33, 2.35, 2.5], "Si": [2.53, 2.58, 2.65, 2.73, 2.77, 2.81]}, "next_atom_beyond_those_A": 3.65, "Voronoi_volume_A3": 14.1}, "nearest_atom_to_that_site_now_A": 1.87, "S_to_that_A": 1.87, "over_the_lowest_form_eV": {"r²SCAN": 0.0}}, {"form": "B", "S": {"height_A": 0.34, "neighbours_A": {"Si": [2.24, 2.28, 2.3], "Ni": [2.35]}, "next_atom_beyond_those_A": 3.28, "Voronoi_volume_A3": 17.6, "from_the_nearest_Si_site_A": 0.24, "Bader_charge_e": -1.33}, "emptiest_Si_site_before_it_was_emptied": {"height_A": 0.1, "neighbours_A": {"Ni": [2.27, 2.33, 2.35], "Si": [2.49, 2.56, 2.6, 2.61, 2.64, 2.89]}, "next_atom_beyond_those_A": 3.47, "Voronoi_volume_A3": 14.2}, "nearest_atom_to_that_site_now_A": 1.84, "S_to_that_A": 2.35, "host_atoms_well_off_their_sites": 1, "over_the_lowest_form_eV": {"r²SCAN": 0.0}}, {"form": "C", "S": {"height_A": 0.29, "neighbours_A": {"Si": [2.29, 2.34, 2.34], "Ni": [2.37]}, "next_atom_beyond_those_A": 3.34, "Voronoi_volume_A3": 19.1, "from_the_nearest_Si_site_A": 0.26, "Bader_charge_e": -1.23}, "emptiest_Si_site_before_it_was_emptied": {"height_A": 1.26, "neighbours_A": {"Ni": [2.31, 2.37, 2.37], "Si": [2.38, 2.53, 2.6, 2.71, 2.81]}, "next_atom_beyond_those_A": 3.12, "Voronoi_volume_A3": 14.7}, "nearest_atom_to_that_site_now_A": 2.19, "S_to_that_A": 2.19, "over_the_lowest_form_eV": {"r²SCAN": 0.02}}, {"form": "D", "S": {"height_A": 1.01, "neighbours_A": {"Si": [2.27], "Ni": [2.32, 2.41, 2.52]}, "next_atom_beyond_those_A": 2.89, "Voronoi_volume_A3": 18.2, "from_the_nearest_Si_site_A": 0.41, "Bader_charge_e": -0.9}, "emptiest_Si_site_before_it_was_emptied": {"height_A": 1.95, "neighbours_A": {"Ni": [2.25, 2.34, 2.37, 2.67], "Si": [2.47, 2.52, 2.74, 2.75, 2.83, 2.83]}, "next_atom_beyond_those_A": 3.53, "Voronoi_volume_A3": 14.2}, "nearest_atom_to_that_site_now_A": 2.13, "S_to_that_A": 2.13, "over_the_lowest_form_eV": {"r²SCAN": 0.1}}, {"form": "E", "S": {"height_A": 1.15, "neighbours_A": {"Ni": [2.17], "Si": [2.19, 2.2]}, "next_atom_beyond_those_A": 3.04, "Voronoi_volume_A3": 17.5, "from_the_nearest_Si_site_A": 1.53, "Bader_charge_e": -1.23}, "emptiest_Si_site_before_it_was_emptied": {"height_A": 1.98, "neighbours_A": {"Ni": [2.32, 2.32, 2.36, 2.48], "Si": [2.53, 2.55, 2.63, 2.71, 2.75, 2.83]}, "next_atom_beyond_those_A": 3.64, "Voronoi_volume_A3": 13.9}, "nearest_atom_to_that_site_now_A": 2.29, "S_to_that_A": 4.19, "over_the_lowest_form_eV": {"r²SCAN": 0.52}}], "main_hops": [{"hop": 1, "between_forms": ["one that isn't listed", "one that isn't listed"], "atoms_that_move_A": [["Si", 2.13], ["S", 0.86]], "S_at_the_top": {"height_A": 1.73, "neighbours_A": {"Si": [2.22, 2.3], "Ni": [2.38, 2.44]}, "next_atom_beyond_those_A": 3.03, "Voronoi_volume_A3": 17.3, "Bader_charge_e": -1.1}, "top_over_the_lowest_form_eV": {"r²SCAN": 1.32}}, {"hop": 2, "between_forms": ["E", "D"], "atoms_that_move_A": [["Si", 2.36], ["S", 1.17]], "S_at_the_top": {"height_A": 1.22, "neighbours_A": {"Si": [2.19], "Ni": [2.21]}, "next_atom_beyond_those_A": 2.81, "Voronoi_volume_A3": 19.1, "Bader_charge_e": -0.97}, "top_over_its_two_ends_eV": {"r²SCAN": [0.86, 1.28]}, "top_over_the_lowest_form_eV": {"r²SCAN": 1.38}}], "lowest_route_along_[001]": {"hops_in_a_repeat": 21, "repeat_A": {"[001]": 2.69, "[1-20]": 6.02}, "highest_hop": 2, "migration_barrier_eV": {"r²SCAN": 1.38, "PBEsol": 1.39, "RPBE": 1.21}}, "lowest_route_along_[1-20]": {"hops_in_a_repeat": 21, "repeat_A": {"[001]": 2.69, "[1-20]": 6.02}, "highest_hop": 2, "migration_barrier_eV": {"r²SCAN": 1.38, "PBEsol": 1.39, "RPBE": 1.21}}}], "result": {"in the perfect crystal": {"migration_barrier_eV": {"r²SCAN": 1.56, "PBEsol": 1.4, "RPBE": 1.36}}, "along [001]": {"migration_barrier_eV": {"r²SCAN": 1.38, "PBEsol": 1.39, "RPBE": 1.21}}, "along [1-20]": {"migration_barrier_eV": {"r²SCAN": 1.38, "PBEsol": 1.39, "RPBE": 1.21}}, "segregation_energy_eV_negative_if_bound": {"r²SCAN": -0.99, "PBEsol": -0.88, "RPBE": -0.92}, "easiest_top_over_the_lowest_state_in_the_perfect_crystal_eV": {"r²SCAN": 0.39, "PBEsol": 0.52, "RPBE": 0.29}, "easiest_direction_less_the_perfect_crystal_eV": {"r²SCAN": -0.18, "PBEsol": -0.01, "RPBE": -0.15}, "agreement": "In r²SCAN and RPBE the migration barrier is lower along the boundary. In PBEsol the difference is within 0.05 eV of zero. They span 0.17 eV, or 94% of the largest.", "with_the_segregation_energy_counted": {"about": "That difference plus the segregation energy is the change in the activation energy of the flux that this defect carries, while it's dilute and in equilibrium with the perfect crystal. A strongly bound one soon fills its sites, and then gains less. Another defect may carry more.", "easiest_direction_less_the_perfect_crystal_eV": {"r²SCAN": -1.17, "PBEsol": -0.88, "RPBE": -1.07}, "agreement": "The methods agree on the sign. In r²SCAN, PBEsol and RPBE that flux has a lower activation energy along the boundary. They span 0.29 eV, or 25% of the largest."}, "log10_rates": {"about": "The common logarithm of (kT/h) exp(−E/kT), per second, with that migration barrier as E. The prefactor is assumed, and entropies and correlation are left out, so it may be off by a few powers of ten. It's for a defect that is already there.", "at_100_C": {"easiest direction": {"r²SCAN": -5.7, "PBEsol": -5.9, "RPBE": -3.5, "spread": 2.4}, "perfect crystal": {"r²SCAN": -8.2, "PBEsol": -6.0, "RPBE": -5.5, "spread": 2.7}}, "at_400_C": {"easiest direction": {"r²SCAN": 2.8, "PBEsol": 2.7, "RPBE": 4.1, "spread": 1.4}, "perfect crystal": {"r²SCAN": 1.5, "PBEsol": 2.7, "RPBE": 3.0, "spread": 1.5}}}}, "structures": {"of": "S in place of Si, with one Si vacancy, at the boundary, relaxed in r²SCAN", "cell_A": [[10.7722, 0.0, 0.0], [5.3861, 12.0437, 0.0], [0.0, 0.0, 25.7388]], "boundary_at_z_A": 12.87, "symbols": "Ni Ni Ni Ni Ni Ni Ni Ni Ni Ni Ni Ni Ni Ni Si Si Si Si Si Si Si Si Si Si Si Si Si Si Si Si Si Si Si Si Si Si Si Si Si Si Si Si Ni Ni Ni Ni Ni Ni Ni Ni Ni Ni Ni Ni Ni Ni Ni Ni Ni Ni Ni Ni Ni Ni Ni Ni Ni Ni Ni Ni Ni Ni Ni Ni Ni Ni Ni Ni Ni Ni Ni Ni Ni Ni Ni Ni Ni Ni Ni Ni Ni Ni Ni Ni Ni Ni Ni Ni Ni Ni Ni Ni Ni Ni Ni Ni Ni Ni Ni Ni Ni Ni Si Si Si Si Si Si Si Si Si Si Si Si Si Si Si Si Si Si Si Si Si Si Si Si Si Si Si Si Si Si Si Si Si Si Si Si Si Si Si Si Si Si Si Si Si Si Si Si Si Si Si Si Si Si Si Si Si Si Si Si Si Si Si Si Si Si Si Si Si Si Si Si Si Si Si Si Si Si Si Si Si Si Si Si Si Si Si Si Si Si Si Si Si Si Si Si Si Si Si Si Si Si Si Si Si Si Si Si Si Si Si Si Si Si Si Si Si Si Si Si Si Si Si Si Si Si Si Si Si Si Si Si Si Si Si Si Si Si S", "lowest_form_A": [[2.7, 5.97, 0.09], [7.93, 6.08, 0.41], [4.0, 7.81, 1.36], [-0.06, 3.63, 1.92], [2.58, 9.78, 1.99], [2.78, 9.78, 24.13], [-0.1, 3.77, 24.14], [10.78, 11.99, 0.09], [16.01, 12.1, 0.41], [12.08, 13.83, 1.36], [8.02, 9.65, 1.92], [10.65, 15.8, 1.99], [10.86, 15.8, 24.13], [7.97, 9.79, 24.14], [1.38, 4.05, 0.1], [4.01, 4.06, 0.12], [-1.51, 4.12, 0.16], [4.1, 9.95, 0.28], [1.2, 1.73, 1.26], [6.46, 7.84, 1.29], [1.62, 7.74, 1.3], [3.99, 5.5, 23.76], [6.82, 5.53, 23.78], [1.36, 5.6, 23.8], [-1.44, 5.64, 23.81], [6.92, 7.82, 24.72], [3.88, 7.79, 24.83], [2.76, 2.06, 25.24], [9.46, 10.07, 0.1], [12.09, 10.08, 0.12], [6.57, 10.14, 0.16], [12.18, 15.97, 0.28], [9.27, 7.75, 1.26], [14.54, 13.86, 1.29], [9.7, 13.76, 1.3], [12.07, 11.52, 23.76], [14.9, 11.56, 23.78], [9.44, 11.62, 23.8], [6.64, 11.66, 23.81], [15.0, 13.84, 24.72], [11.96, 13.81, 24.83], [10.84, 8.08, 25.24], [0.01, 7.23, 3.01], [5.46, 7.24, 3.22], [2.66, 4.87, 4.14], [5.41, 10.86, 4.21], [2.68, 8.41, 5.49], [0.07, 2.38, 5.51], [0.03, 6.0, 6.63], [5.39, 5.97, 6.67], [5.41, 9.59, 7.78], [2.73, 3.6, 7.77], [0.02, 1.1, 9.06], [2.72, 7.15, 9.08], [0.03, 4.75, 10.2], [5.43, 4.73, 10.28], [2.62, 2.27, 11.28], [5.51, 8.23, 11.32], [2.63, 6.08, 12.95], [-2.34, 6.01, 13.0], [1.32, 4.21, 14.21], [5.3, 8.54, 14.81], [2.75, 2.23, 14.87], [5.29, 4.82, 15.83], [-0.04, 4.81, 16.11], [2.67, 7.18, 17.07], [-0.02, 1.17, 17.07], [2.72, 3.64, 18.35], [5.32, 9.66, 18.38], [5.36, 6.04, 19.5], [-0.0, 6.06, 19.57], [-0.02, 2.45, 20.62], [2.67, 8.44, 20.65], [5.37, 10.95, 21.9], [2.68, 4.9, 21.96], [5.38, 7.29, 23.11], [-0.04, 7.33, 23.14], [8.09, 13.25, 3.01], [13.54, 13.26, 3.22], [10.74, 10.89, 4.14], [13.49, 16.89, 4.2], [10.77, 14.42, 5.48], [8.14, 8.41, 5.5], [8.1, 12.02, 6.64], [13.47, 11.99, 6.68], [13.49, 15.61, 7.75], [10.79, 9.63, 7.77], [8.11, 7.12, 9.01], [10.79, 13.16, 9.09], [8.08, 10.76, 10.23], [13.5, 10.75, 10.27], [10.72, 8.31, 11.25], [13.57, 14.31, 11.26], [10.74, 12.12, 12.96], [5.49, 12.06, 13.15], [9.41, 10.21, 14.2], [13.54, 14.38, 14.81], [10.9, 8.29, 14.88], [13.42, 10.86, 15.9], [7.99, 10.81, 16.07], [10.78, 13.19, 17.01], [8.09, 7.22, 17.13], [10.77, 9.67, 18.37], [13.4, 15.68, 18.37], [13.44, 12.08, 19.51], [8.07, 12.1, 19.54], [8.05, 8.47, 20.64], [10.76, 14.46, 20.63], [13.45, 16.96, 21.9], [10.75, 10.92, 21.95], [13.46, 13.31, 23.11], [8.04, 13.35, 23.13], [3.98, 5.64, 2.29], [1.37, 5.44, 2.31], [-1.4, 5.47, 2.36], [6.72, 5.47, 2.42], [4.02, 9.02, 3.6], [1.34, 3.01, 3.65], [4.01, 3.03, 3.69], [-1.32, 3.02, 3.74], [1.34, 6.63, 4.83], [-1.31, 6.61, 4.83], [4.04, 6.6, 4.88], [6.77, 6.6, 4.9], [4.04, 4.22, 5.98], [4.05, 10.21, 6.01], [1.38, 4.22, 6.0], [-1.32, 4.2, 6.01], [6.75, 7.76, 7.25], [1.38, 1.76, 7.28], [4.05, 7.78, 7.28], [1.37, 7.8, 7.29], [-1.31, 5.36, 8.41], [1.38, 5.38, 8.43], [6.74, 5.32, 8.46], [4.08, 5.35, 8.5], [6.76, 8.92, 9.57], [1.36, 2.96, 9.56], [4.09, 8.96, 9.69], [1.37, 9.01, 9.62], [1.4, 6.55, 10.89], [-1.37, 6.52, 10.88], [4.02, 6.45, 10.95], [6.86, 6.44, 10.88], [-1.43, 4.18, 11.84], [1.47, 4.24, 11.95], [2.57, 10.0, 12.36], [3.97, 8.01, 12.99], [1.35, 7.99, 13.01], [6.68, 7.6, 13.23], [1.28, 2.08, 13.15], [4.14, 10.38, 14.11], [-1.12, 4.22, 14.21], [3.65, 4.3, 14.2], [1.4, 6.4, 15.18], [4.01, 6.66, 15.25], [-1.39, 6.57, 15.31], [1.35, 3.02, 16.49], [3.99, 9.05, 16.56], [1.36, 9.03, 16.59], [6.68, 8.94, 16.57], [4.07, 5.43, 17.67], [6.69, 5.46, 17.6], [1.34, 5.43, 17.77], [-1.39, 5.44, 17.77], [1.33, 7.83, 18.88], [1.34, 1.83, 18.85], [4.01, 7.82, 18.88], [6.7, 7.83, 18.87], [-1.38, 4.28, 20.11], [4.0, 10.29, 20.14], [1.35, 4.26, 20.15], [4.02, 4.25, 20.16], [6.7, 6.68, 21.29], [4.03, 6.66, 21.3], [-1.36, 6.72, 21.34], [1.31, 6.69, 21.38], [-1.38, 3.1, 22.4], [4.05, 9.08, 22.43], [1.3, 3.08, 22.5], [4.05, 3.05, 22.5], [12.06, 11.66, 2.29], [9.45, 11.47, 2.31], [6.68, 11.49, 2.36], [14.8, 11.49, 2.43], [12.1, 15.04, 3.6], [9.42, 9.03, 3.65], [12.09, 9.05, 3.69], [6.76, 9.04, 3.74], [9.41, 12.65, 4.83], [6.77, 12.63, 4.84], [12.12, 12.62, 4.88], [14.85, 12.62, 4.91], [12.11, 10.25, 5.99], [12.13, 16.23, 5.99], [9.46, 10.25, 6.0], [6.76, 10.22, 6.02], [14.84, 13.78, 7.26], [9.47, 7.78, 7.26], [12.12, 13.8, 7.28], [9.45, 13.81, 7.29], [6.76, 11.38, 8.44], [9.43, 11.4, 8.45], [14.82, 11.35, 8.48], [12.16, 11.38, 8.51], [14.84, 14.97, 9.53], [9.43, 8.99, 9.56], [12.16, 14.99, 9.64], [9.44, 15.02, 9.65], [9.47, 12.56, 10.9], [6.66, 12.52, 10.93], [12.11, 12.5, 10.97], [14.9, 12.43, 10.97], [6.58, 10.21, 11.88], [9.57, 10.25, 11.95], [10.69, 16.13, 12.44], [12.08, 14.11, 13.0], [9.43, 14.02, 13.03], [14.92, 13.98, 13.05], [9.42, 8.08, 13.17], [6.89, 10.18, 14.2], [11.81, 10.34, 14.19], [9.46, 12.41, 15.16], [12.07, 12.65, 15.17], [14.85, 12.59, 15.24], [6.7, 12.55, 15.27], [9.41, 9.02, 16.46], [12.1, 15.09, 16.46], [9.45, 15.04, 16.53], [14.77, 15.06, 16.6], [12.11, 11.45, 17.71], [14.76, 11.46, 17.71], [9.4, 11.45, 17.73], [6.69, 11.44, 17.76], [9.44, 13.84, 18.85], [9.42, 7.86, 18.89], [12.08, 13.85, 18.84], [14.78, 13.86, 18.87], [6.71, 10.3, 20.12], [12.09, 16.32, 20.11], [9.41, 10.29, 20.15], [12.1, 10.28, 20.16], [14.78, 12.71, 21.29], [12.11, 12.69, 21.3], [6.73, 12.74, 21.33], [9.39, 12.72, 21.36], [6.7, 9.12, 22.42], [12.12, 15.1, 22.42], [9.38, 9.11, 22.51], [12.12, 9.07, 22.51], [6.46, 5.34, 13.87]], "top_of_the_easiest_route_A": [[2.7, 5.97, 0.09], [7.93, 6.08, 0.41], [4.0, 7.81, 1.36], [-0.06, 3.63, 1.92], [2.58, 9.78, 1.99], [2.78, 9.78, 24.13], [-0.1, 3.77, 24.14], [10.78, 11.99, 0.09], [16.01, 12.1, 0.41], [12.08, 13.83, 1.36], [8.02, 9.65, 1.92], [10.65, 15.8, 1.99], [10.86, 15.8, 24.13], [7.97, 9.79, 24.14], [1.38, 4.05, 0.1], [4.01, 4.06, 0.12], [-1.51, 4.12, 0.16], [4.1, 9.95, 0.28], [1.2, 1.73, 1.26], [6.46, 7.84, 1.29], [1.62, 7.74, 1.3], [3.99, 5.5, 23.76], [6.82, 5.53, 23.78], [1.36, 5.6, 23.8], [-1.44, 5.64, 23.81], [6.92, 7.82, 24.72], [3.88, 7.79, 24.83], [2.76, 2.06, 25.24], [9.46, 10.07, 0.1], [12.09, 10.08, 0.12], [6.57, 10.14, 0.16], [12.18, 15.97, 0.28], [9.27, 7.75, 1.26], [14.54, 13.86, 1.29], [9.7, 13.76, 1.3], [12.07, 11.52, 23.76], [14.9, 11.56, 23.78], [9.44, 11.62, 23.8], [6.64, 11.66, 23.81], [15.0, 13.84, 24.72], [11.96, 13.81, 24.83], [10.84, 8.08, 25.24], [0.01, 7.22, 2.99], [5.45, 7.23, 3.22], [2.66, 4.84, 4.12], [5.4, 10.84, 4.21], [2.68, 8.38, 5.47], [0.05, 2.35, 5.5], [0.04, 5.96, 6.58], [5.38, 5.92, 6.64], [5.4, 9.55, 7.74], [2.72, 3.53, 7.73], [0.0, 1.01, 9.03], [2.73, 7.12, 9.02], [0.06, 4.56, 10.03], [5.39, 4.67, 10.22], [2.63, 2.28, 11.26], [5.57, 8.15, 11.26], [2.75, 6.1, 13.1], [-2.54, 6.15, 13.7], [1.28, 4.27, 14.16], [5.4, 8.47, 14.84], [2.76, 2.3, 14.83], [5.33, 4.83, 15.92], [-0.01, 4.83, 16.17], [2.73, 7.23, 17.04], [-0.04, 1.21, 17.03], [2.71, 3.65, 18.38], [5.32, 9.7, 18.39], [5.36, 6.07, 19.52], [0.01, 6.1, 19.57], [-0.03, 2.46, 20.62], [2.68, 8.46, 20.65], [5.38, 10.96, 21.9], [2.68, 4.91, 21.95], [5.38, 7.3, 23.11], [-0.04, 7.34, 23.14], [8.08, 13.24, 3.01], [13.54, 13.25, 3.22], [10.74, 10.87, 4.14], [13.49, 16.86, 4.19], [10.76, 14.38, 5.46], [8.15, 8.39, 5.44], [8.1, 11.97, 6.63], [13.46, 11.96, 6.67], [13.46, 15.56, 7.72], [10.79, 9.59, 7.76], [8.06, 7.14, 8.82], [10.79, 13.1, 9.08], [8.05, 10.78, 10.23], [13.52, 10.7, 10.27], [10.66, 8.47, 11.3], [13.55, 14.13, 11.26], [10.74, 12.11, 13.01], [5.57, 11.89, 13.16], [9.45, 10.28, 14.27], [13.54, 14.53, 14.69], [10.94, 8.35, 14.91], [13.47, 10.93, 15.87], [7.99, 10.87, 16.1], [10.81, 13.24, 16.98], [8.06, 7.26, 17.17], [10.79, 9.7, 18.36], [13.41, 15.71, 18.34], [13.44, 12.1, 19.51], [8.08, 12.13, 19.54], [8.06, 8.51, 20.66], [10.77, 14.48, 20.64], [13.46, 16.98, 21.89], [10.76, 10.94, 21.95], [13.46, 13.32, 23.11], [8.04, 13.36, 23.14], [3.98, 5.64, 2.28], [1.37, 5.44, 2.3], [-1.4, 5.47, 2.35], [6.72, 5.46, 2.42], [4.02, 9.0, 3.59], [1.33, 2.99, 3.65], [4.01, 3.0, 3.68], [-1.32, 3.0, 3.74], [1.34, 6.61, 4.8], [-1.3, 6.59, 4.81], [4.02, 6.58, 4.86], [6.77, 6.57, 4.88], [4.03, 4.18, 5.96], [4.03, 10.18, 6.0], [1.38, 4.19, 5.99], [-1.33, 4.18, 6.02], [6.71, 7.75, 7.15], [1.36, 1.7, 7.26], [4.05, 7.74, 7.26], [1.36, 7.75, 7.29], [-1.33, 5.33, 8.4], [1.38, 5.36, 8.4], [6.75, 5.28, 8.43], [4.04, 5.31, 8.48], [6.78, 8.9, 9.51], [1.37, 2.85, 9.52], [4.09, 8.88, 9.67], [1.35, 8.92, 9.64], [0.33, 6.41, 11.03], [3.93, 6.36, 10.94], [6.86, 6.38, 10.66], [1.61, 4.39, 11.88], [2.58, 9.91, 12.35], [4.06, 7.98, 12.95], [1.33, 7.92, 12.98], [6.85, 7.93, 13.1], [1.24, 2.17, 13.09], [4.16, 10.32, 14.12], [-1.1, 4.32, 14.22], [3.77, 4.3, 14.18], [1.41, 6.43, 15.18], [4.01, 6.63, 15.19], [6.73, 6.64, 15.37], [-1.25, 6.65, 15.47], [1.37, 3.04, 16.48], [4.03, 9.1, 16.54], [1.41, 9.09, 16.59], [6.71, 9.06, 16.64], [4.04, 5.44, 17.73], [6.69, 5.46, 17.72], [1.39, 5.48, 17.79], [-1.38, 5.48, 17.8], [1.35, 7.86, 18.87], [1.33, 1.86, 18.85], [4.02, 7.85, 18.89], [6.69, 7.89, 18.93], [-1.36, 4.3, 20.11], [4.0, 10.32, 20.15], [1.34, 4.28, 20.16], [4.03, 4.26, 20.17], [6.71, 6.7, 21.3], [4.03, 6.68, 21.32], [-1.35, 6.74, 21.35], [1.32, 6.71, 21.38], [-1.38, 3.1, 22.41], [4.05, 9.09, 22.43], [1.3, 3.09, 22.51], [4.04, 3.05, 22.51], [12.06, 11.66, 2.29], [9.45, 11.46, 2.31], [6.67, 11.48, 2.36], [14.8, 11.49, 2.42], [12.1, 15.02, 3.59], [9.43, 9.02, 3.62], [12.09, 9.03, 3.68], [6.75, 9.03, 3.71], [9.4, 12.62, 4.82], [6.77, 12.61, 4.84], [12.12, 12.6, 4.87], [14.84, 12.6, 4.91], [12.11, 10.21, 5.98], [12.12, 16.18, 5.96], [9.46, 10.21, 5.99], [6.76, 10.18, 6.0], [14.82, 13.75, 7.27], [9.49, 7.75, 7.2], [12.1, 13.75, 7.27], [9.46, 13.75, 7.28], [6.75, 11.33, 8.41], [9.42, 11.34, 8.44], [14.8, 11.28, 8.46], [12.16, 11.31, 8.51], [14.81, 14.9, 9.56], [9.39, 8.92, 9.55], [12.17, 14.94, 9.63], [9.42, 14.97, 9.6], [9.47, 12.56, 10.9], [6.67, 12.54, 10.93], [12.07, 12.39, 10.96], [14.95, 12.35, 10.96], [6.57, 10.16, 11.83], [9.5, 10.31, 12.0], [10.72, 16.04, 12.36], [12.05, 14.02, 12.94], [9.46, 14.05, 13.0], [15.02, 13.96, 12.97], [9.41, 8.18, 13.23], [12.22, 16.42, 14.16], [7.03, 10.2, 14.16], [11.87, 10.34, 14.17], [9.46, 12.47, 15.17], [12.1, 12.69, 15.14], [14.88, 12.65, 15.15], [6.72, 12.61, 15.24], [9.44, 9.09, 16.49], [12.13, 15.09, 16.48], [9.42, 15.06, 16.56], [14.79, 15.1, 16.55], [12.13, 11.48, 17.69], [14.78, 11.5, 17.7], [9.43, 11.5, 17.74], [6.68, 11.5, 17.77], [9.45, 13.87, 18.85], [9.43, 7.9, 18.92], [12.09, 13.87, 18.85], [14.78, 13.89, 18.85], [6.72, 10.34, 20.12], [12.09, 16.32, 20.13], [9.42, 10.32, 20.15], [12.1, 10.3, 20.17], [14.78, 12.72, 21.3], [12.12, 12.7, 21.31], [6.73, 12.76, 21.33], [9.39, 12.73, 21.37], [6.7, 9.14, 22.42], [12.13, 15.11, 22.42], [9.39, 9.12, 22.52], [12.12, 9.08, 22.52], [-2.22, 5.4, 11.65]]}, "run_times": ["search for forms and paths on the learned potential PET-MAD, 2 runs (251 atoms): 119 to 16,228 s each on 16 vCPUs (AMD EPYC, AMD EPYC 9755).", "r²SCAN relaxations of forms, paths and saddles in the DFT code, 38 runs (251 atoms): 211 to 1,893 s each on 16 vCPUs (AMD EPYC, AMD EPYC 9755, Intel Xeon, Intel Xeon 6975P-C).", "search for forms and paths on the learned potential PET-MAD, 15 runs (95 to 251 atoms): 2 to 1,863 s each on 8 vCPUs (AMD EPYC, AMD EPYC 9755, Intel Xeon).", "r²SCAN relaxations of forms, paths and saddles in the DFT code, 22 runs (251 atoms): 13 to 47 s each on one H100.", "force constants on the learned potential PET-MAD, from which DFT's optimiser starts, 20 runs (251 atoms): 77 to 157 s each on 8 vCPUs (AMD EPYC 9755).", "r²SCAN single point, with a search for lower electronic states, in the DFT code, 7 runs (251 atoms): 58 to 70 s each on one H100.", "PBEsol stresses of the perfect crystal, for its lattice, in the DFT code (3 atoms): 6 s on 16 vCPUs (AMD EPYC).", "PBEsol single point, with a search for lower electronic states, in the DFT code, 4 runs (251 atoms): 29 to 35 s each on one H100.", "RPBE stresses of the perfect crystal, for its lattice, in the DFT code (3 atoms): 6 s on 16 vCPUs (AMD EPYC).", "RPBE single point, with a search for lower electronic states, in the DFT code, 4 runs (251 atoms): 31 to 33 s each on one H100.", "r²SCAN single point, with a search for lower electronic states, in the DFT code (252 atoms): 59 s on one H200.", "PBEsol single point, with a search for lower electronic states, in the DFT code (252 atoms): 736 s on 16 vCPUs (AMD EPYC).", "RPBE single point, with a search for lower electronic states, in the DFT code (252 atoms): 974 s on 16 vCPUs (AMD EPYC).", "r²SCAN relaxations of forms, paths and saddles in the DFT code, 5 runs (95 atoms): 145 to 1,761 s each on 8 vCPUs (Intel Xeon).", "r²SCAN single point, with a search for lower electronic states, in the DFT code, 5 runs (95 to 96 atoms): 429 to 1,238 s each on 8 vCPUs (AMD EPYC, Intel Xeon).", "PBEsol single point, with a search for lower electronic states, in the DFT code, 3 runs (95 to 96 atoms): 212 to 351 s each on 8 vCPUs (AMD EPYC, Intel Xeon).", "RPBE single point, with a search for lower electronic states, in the DFT code, 3 runs (95 to 96 atoms): 197 to 732 s each on 8 vCPUs (AMD EPYC, Intel Xeon)."]}